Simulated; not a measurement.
{"material": "amorphous Si₅₆Mg₄₄ oxynitride with 28% N", "family": "silicate, aluminate and oxynitride glasses", "design": {"Al": 0, "Mg": 44, "Sr": 0, "La": 0, "Y": 0, "Sc": 0, "Ta": 0, "Ti": 0, "nitrogen": 28}, "nominal_atomic_percent": {"Si": 23.64, "Mg": 18.58, "O": 41.6, "N": 16.18}, "method": "One small cell of this glass, which a learned potential quenched from the melt. r²SCAN in the DFT code relaxed the atoms without spin, in a cell whose volume the potential had set, and HSE06 was run on the result. A gap lies between a cell's highest filled and lowest empty levels at Γ, so tail and defect states count. The formation energy is from the elements' crystals and O₂ and N₂ molecules, with no correction. The quench is many orders of magnitude faster than any real melt's, and the glass has no hydrogen or pores, so a deposited film may be denser or lighter. This composition may crystallise, unmix or lose nitrogen when it is really melted.", "check_against_measurements": "None of these values has been checked against measurements.", "atoms_in_the_cell": {"Mg": 15, "N": 14, "O": 34, "Si": 20}, "shows_crystalline_order": false, "formation_energy_ev_per_atom": -2.342, "r2scan_gap_ev": 3.444, "hse06_gap_ev": 4.347, "relaxation": {"converged": true, "steps": 5, "energy_change_ev": -0.097, "largest_force_left_ev_per_angstrom": 0.058}, "structure_from_the_learned_potential": {"cubic_cell_side_angstrom": 10.04, "positions_angstrom": {"Mg": [[4.545, 7.911, 3.032], [4.235, 5.624, 0.992], [1.496, 9.158, 3.912], [3.015, 5.559, 3.784], [6.127, 4.78, 5.174], [5.525, 1.546, 3.802], [6.921, 0.949, 6.255], [8.669, 9.814, 8.894], [7.436, 7.768, 5.345], [2.026, 9.581, 8.102], [9.38, 5.744, 4.507], [3.122, 2.987, 9.265], [3.196, 2.414, 6.322], [8.237, 5.851, 7.415], [9.04, 8.844, 1.418]], "N": [[4.618, 8.07, 6.589], [0.3, 5.546, 6.379], [1.607, 7.47, 7.998], [8.102, 3.311, 10.006], [9.392, 3.362, 3.67], [1.64, 2.68, 3.036], [5.965, 1.476, 0.169], [4.798, 5.159, 6.729], [5.845, 6.67, 1.69], [0.961, 5.562, 3.124], [5.036, 9.252, 1.606], [3.573, 0.883, 9.596], [0.368, 0.622, 4.628], [4.81, 2.526, 7.683]], "O": [[3.372, 8.958, 4.308], [5.762, 9.947, 7.924], [1.966, 3.625, 7.891], [6.972, 4.664, 3.243], [9.439, 5.765, 9.129], [0.687, 8.243, 2.406], [7.718, 5.831, 5.565], [7.43, 8.515, 0.332], [7.736, 1.516, 7.947], [9.353, 3.481, 7.539], [3.986, 2.77, 4.497], [4.495, 4.48, 9.45], [8.202, 9.553, 5.727], [3.056, 6.899, 2.294], [7.175, 7.67, 7.485], [7.168, 2.167, 2.408], [4.824, 6.355, 4.447], [0.153, 0.035, 7.447], [4.136, 1.604, 2.292], [5.458, 0.197, 5.163], [8.666, 0.732, 0.701], [3.646, 4.264, 2.328], [2.617, 6.517, 5.597], [6.927, 4.223, 7.909], [7.972, 7.243, 3.392], [1.199, 2.995, 5.675], [8.44, 5.649, 1.433], [9.901, 8.45, 9.713], [0.526, 8.179, 5.547], [6.936, 2.66, 4.879], [1.389, 6.469, 0.49], [3.094, 0.356, 6.554], [5.165, 7.732, 9.305], [0.373, 3.981, 0.978]], "Si": [[0.733, 4.008, 6.933], [5.938, 8.103, 0.725], [7.241, 6.144, 2.434], [0.587, 2.227, 4.343], [5.215, 4.17, 7.998], [8.031, 3.031, 8.317], [4.102, 9.471, 5.663], [5.088, 1.219, 8.722], [4.599, 0.677, 0.967], [3.315, 2.848, 3.011], [9.079, 4.675, 0.33], [7.521, 1.86, 0.785], [0.575, 7.092, 9.268], [5.733, 8.279, 7.882], [9.811, 9.724, 5.91], [1.255, 6.922, 6.473], [4.237, 6.519, 5.996], [1.434, 6.837, 2.073], [0.626, 3.999, 2.583], [7.719, 3.207, 3.558]]}}, "structure_relaxed_by_dft": {"cubic_cell_side_angstrom": 10.04, "positions_angstrom": {"Mg": [[4.523, 7.917, 3.037], [4.275, 5.591, 0.983], [1.489, 9.133, 3.931], [3.022, 5.564, 3.775], [6.145, 4.797, 5.183], [5.505, 1.55, 3.782], [6.896, 0.941, 6.284], [8.669, 9.797, 8.919], [7.388, 7.771, 5.363], [2.044, 9.617, 8.149], [9.379, 5.809, 4.523], [3.136, 2.971, 9.237], [3.192, 2.402, 6.321], [8.232, 5.865, 7.42], [9.041, 8.883, 1.436]], "N": [[4.653, 8.068, 6.574], [0.309, 5.543, 6.38], [1.596, 7.489, 8.006], [8.124, 3.315, 9.984], [9.38, 3.35, 3.668], [1.622, 2.668, 3.032], [5.962, 1.466, 0.153], [4.794, 5.151, 6.728], [5.85, 6.686, 1.682], [0.949, 5.567, 3.138], [5.05, 9.267, 1.629], [3.582, 0.856, 9.565], [0.358, 0.602, 4.644], [4.811, 2.51, 7.657]], "O": [[3.372, 8.975, 4.317], [5.78, 9.944, 7.912], [1.982, 3.602, 7.858], [6.977, 4.678, 3.254], [9.452, 5.764, 9.124], [0.686, 8.232, 2.417], [7.717, 5.856, 5.581], [7.436, 8.544, 0.333], [7.744, 1.511, 7.953], [9.358, 3.468, 7.512], [3.965, 2.772, 4.478], [4.513, 4.453, 9.442], [8.196, 9.538, 5.749], [3.047, 6.903, 2.303], [7.19, 7.673, 7.518], [7.151, 2.183, 2.386], [4.826, 6.35, 4.445], [0.154, 0.018, 7.465], [4.121, 1.617, 2.257], [5.45, 0.214, 5.156], [8.682, 0.757, 0.718], [3.619, 4.262, 2.312], [2.625, 6.524, 5.598], [6.926, 4.206, 7.877], [7.969, 7.233, 3.402], [1.194, 2.984, 5.653], [8.448, 5.644, 1.435], [9.92, 8.454, 9.754], [0.512, 8.163, 5.554], [6.916, 2.667, 4.859], [1.391, 6.451, 0.498], [3.099, 0.349, 6.57], [5.157, 7.765, 9.324], [0.378, 3.987, 0.982]], "Si": [[0.738, 3.994, 6.913], [5.951, 8.127, 0.73], [7.24, 6.152, 2.426], [0.563, 2.205, 4.334], [5.214, 4.149, 7.984], [8.032, 3.031, 8.302], [4.106, 9.477, 5.675], [5.095, 1.211, 8.703], [4.595, 0.671, 0.949], [3.302, 2.844, 2.994], [9.09, 4.679, 0.323], [7.519, 1.864, 0.765], [0.585, 7.1, 9.284], [5.743, 8.275, 7.898], [9.802, 9.708, 5.938], [1.263, 6.917, 6.488], [4.246, 6.517, 5.997], [1.435, 6.837, 2.072], [0.609, 4.002, 2.592], [7.705, 3.212, 3.544]]}}, "run_times": ["a learned potential's quench at 7 K/ps in LAMMPS, 4 melts to a run, 4 runs (398 to 405 atoms): 3,755 to 3,980 s each on 4 vCPUs (AMD EPYC).", "a learned potential's quench of 6 small cells in LAMMPS (76 atoms): 263 s on 4 vCPUs (AMD EPYC).", "r²SCAN relaxation, 6 runs (76 to 83 atoms): 20 to 39 s each on 16 vCPUs (Intel Xeon).", "r²SCAN single point, 6 runs (76 to 83 atoms): 8 to 13 s each on 16 vCPUs (Intel Xeon).", "HSE06 single point, 6 runs (76 to 83 atoms): 19 to 48 s each on 16 vCPUs (Intel Xeon)."]}